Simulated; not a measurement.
{"material": "Pm-3n Nb₃Au(110) on P-4m2 InGaAs₂(100) [zincblende (110)]", "family": "metals on semiconductors and insulators", "design": {"substrate": "InGaAs2", "film": "Nb3Au", "fit": 1}, "method": "One abrupt interface between two stoichiometric slabs in vacuum, at 0 K, with the film strained to the substrate. Indices are on the axes of each space group's standard setting. Each crystal was relaxed beforehand in r²SCAN+rVV10 in VASP. The learned potential PET-MAD ranked its faces and endings, and with D3 chose the arrangement, and but for magnetic metals and some other magnets set the film's thinning and inner displacements and each slab's far face, which DFT holds as they are. r²SCAN+rVV10 in our DFT code (PAW, 480 eV, dipole correction) relaxed up to 6 Å on each side of the interface, and the same atoms of each slab alone, for up to three pairs of endings. The values are those of the pair with the highest work of separation less the cost of its two cuts, which is the potential's less what the bare slabs gain in DFT. Band edges are those of the unstrained bulk crystals in HSE06, plus any spin–orbit shift from r²SCAN in VASP, lined up by the atoms' potentials in each slab's middle, and followed to the interface along any field there.", "check_against_measurements": {"summary": "The barriers were compared with published measurements on 249 pairs, whatever face was measured and with a pair's two barriers related by its measured gap, and were 0.45 eV off for electrons and 0.53 for holes (root mean square), with the largest misses on wide gaps. Their differences between two substrates under one metal beat predicting none, though for electrons only narrowly without the gaps of over 5 eV, but those between two metals on one substrate didn't: they were 0.44 eV off against 0.38, though 70% of those measured at 0.2 eV or more had the right sign. The works were compared with those of 62 pairs, mostly from liquid drops on ceramics or glass and then raised by 28% (the median by which the solid metals' calculated surface energies exceed their liquids' measured surface tensions), and were 0.76 J/m² too high on average, most of all on nitrides, SiC and diamond, and their differences were worse than predicting none (1.04 against 0.54 J/m²). The dipole is unchecked. Where two metals' barriers were calculated to differ by 0.65 eV or more, the measured difference was typically a third of that, so a ranking of metals is the calculation's, and may not hold in real contacts. The 25 electron barriers that were calculated at 0.6 eV or less, with 1.5 eV or more for holes, were 0.5 eV too low on average. About a fifth of the library was added after this comparison: most of its magnets, ordered alloys and semimetals, every crystal of over 24 atoms, and those with Pr, Nd or a noble gas. Eleven electron barriers with those metals, seven of them Cr's, were then 0.77 eV off, or 0.43 without Cr on BN, which was 2.2 eV too low. Three more were stopped unfinished.", "properties": {"electron barrier": {"bar": "missed, with an error in a change of substrate of 0.63 eV, against a bar of 0.40 and 1.31 for predicting no change", "least_change_taken_as_resolved": "0.65 eV"}, "hole barrier": {"bar": "missed, with an error in a change of substrate of 0.80 eV, against a bar of 0.40 and 1.71 for predicting no change", "least_change_taken_as_resolved": "0.8 eV"}}, "failed": {"a barrier's change between two metals on one substrate": "an error of 0.44 eV, against a bar of 0.40 and 0.38 for predicting no change", "work of separation": "an error in a change of 1.04 J/m², against a bar of 0.45 and 0.54 for predicting no change"}}, "known_limit": "Against measurements of liquid metals on crystals with a gap, this method's works of separation did worse than predicting no change. They are those of ideal, clean faces, and can be many times the measured ones, above all on diamond, SiC and nitrides.", "warnings": ["Under this face, InGaAs₂'s ordered cell has planes with unlike shares of In and Ga, where a random alloy's are alike. So its bare levels and the values belong to this ordering and ending, and needn't be the alloy's.", "InGaAs₂ is a small ordered cell, which stands for a crystal whose mixed atoms are usually disordered. Its gap and band edges may differ from a random one's by a few tenths of an eV.", "Nothing tests how far the two crystals would react in time, or whether this interface could be grown. Other faces, endings or oxygen contents can give very different values."], "caution": "Some of these results are doubtful; see the notes after them.", "substrate": {"formula": "InGaAs2", "space_group": "P-4m2", "lattice_lengths_A": [4.129, 4.129, 5.929], "face": "(100)", "cells_in_the_ending": 1, "outer_planes_before_relaxing": "InAs, GaAs at 2.1 Å", "on_the_relaxed_bare_face": "each element's outermost atom lies at a depth of 0.0 Å for As, 0.6 Å for In and 2.2 Å for Ga", "hse06_gap_eV": 0.56, "r2scan_rvv10_gap_without_spin_orbit_coupling_eV": 0.33, "spin_orbit_coupling_included": true, "bare_ionisation_energy_eV": 4.94, "bare_electron_affinity_eV": 4.38}, "film": {"formula": "Nb3Au", "space_group": "Pm-3n", "lattice_lengths_A": [5.203, 5.203, 5.203], "face": "(110)", "cells_in_the_ending": 1, "outer_planes_before_relaxing": "Nb₂, Nb₂ at 0.9 Å, Au₂ at 1.8 Å, Nb₂ at 2.8 Å", "on_the_relaxed_bare_face": "each element's outermost atom lies at a depth of 0.0 Å for Nb and 1.5 Å for Au", "note": "The lattice lengths are the unstrained crystal's, and the bare levels the strained film's.", "bare_work_function_eV": 4.27}, "fit": "2 cells of Nb₃Au(110) on 3 of InGaAs₂(100), with [1-10] along [011], in 73.4 Å² and 136 atoms; the film is strained by −1.3% and −2.8% in the plane and +2.6% along its normal", "values": {"electron_barrier_eV": 0.12, "hole_barrier_eV": 0.44, "work_of_separation_J_per_m2": 2.98, "shortest_distance_across_A": 2.57, "interface_dipole_eV": -0.22}, "standard_errors": {"work_of_separation_J_per_m2": 0.06, "electron_barrier_eV": 0.22, "hole_barrier_eV": 0.22, "interface_dipole_eV": 0.23, "shortest_distance_across_A": 0.01}, "definitions": {"electron_barrier_eV": "The substrate's conduction edge less the Fermi level.", "hole_barrier_eV": "The Fermi level less the substrate's valence edge.", "work_of_separation_J_per_m2": "The energy to part the interface into two relaxed slabs, with the film still strained.", "shortest_distance_across_A": "The shortest distance between an atom of the substrate and one of the film.", "interface_dipole_eV": "How far joining raises the film's levels against the substrate's, from where a common vacuum level puts them.", "standard_errors": "Rough allowances for tied endings, a field in a slab, charge in r²SCAN's bands or a semimetal's gap on the k-mesh. They aren't statistical, and leave out the method's own error."}, "search": ["the learned potential PET-MAD, with D3's dispersion, relaxed 64 placings of 6 pairs of endings, and has a work of separation of 2.91 J/m² for this one", "InGaAs₂ ends, before relaxing and in one cell of its face, in InAs, GaAs at 2.1 Å", "Nb₃Au ends, before relaxing and in one cell of its face, in Nb₂, Nb₂ at 0.9 Å, Au₂ at 1.8 Å, Nb₂ at 2.8 Å", "InGaAs₂'s indices are on its ordered cell's axes, and its (100) is the (110) face of its parent zincblende"], "other_endings": ["in the same DFT with InGaAs₂ ending in GaAs, InAs at 2.1 Å, which ranks 0.00 J/m² behind: electron barrier 0.09 eV, hole barrier 0.47 eV, dipole −0.44 eV and work of separation 2.97 J/m², with a bare ionisation energy of 5.18 eV for InGaAs₂ and Nb–Ga nearest across (its joined cell's furthest atom, of Ga, moved 1.56 Å; less sure, for charge in r²SCAN's own bands, a rearranged joined cell and the start of a reaction or of mixing)", "in the same DFT with InGaAs₂ ending in GaAs, InAs at 2.1 Å and Nb₃Au ending in Au, Nb₂ at 0.9 Å, Nb₂ at 1.8 Å, Nb₂ at 2.8 Å (the cut goes through a plane of Au₂, and leaves it partly filled, with Au), which ranks 0.04 J/m² behind: electron barrier 0.29 eV, hole barrier 0.27 eV, dipole −0.42 eV and work of separation 2.86 J/m², with a bare ionisation energy of 5.18 eV for InGaAs₂, a bare work function of 4.49 eV for Nb₃Au and Au–Ga nearest across (its joined cell's furthest atom, of As, moved 4.10 Å; less sure, for a rearranged joined cell and the start of a reaction or of mixing)", "another pair of endings ties with the first, in this ranking or in the potential's alone, so its values could have come first"], "bonding": "shortest distance across 2.57 Å (Nb–As, the film's atom first); contacts within 1.17 times their covalent radii and 0.7 Å of both atoms' shortest: Nb–As 13.6 per nm² at 2.57–2.88 Å, Nb–In 20.4 per nm² at 2.79–3.39 Å, Au–In 4.1 per nm² at 2.88–3.22 Å", "structure": {"cell_A": [[4.129, 5.929, 0.0], [-8.257, 5.929, 0.0], [0.0, 0.0, 51.84]], "symbols": "Ga As In As Ga As In As Ga As In As Ga As In As Ga As In As Ga As In As Ga As In As Ga As In As Ga As In As Ga As In As Ga As In As Ga As In As Ga As In As Ga As In As Ga As In As Ga As In As Ga As In As Ga As In As Nb Nb Au Au Nb Nb Nb Nb Nb Nb Au Au Nb Nb Nb Nb Nb Nb Au Au Nb Nb Nb Nb Nb Nb Au Au Nb Nb Nb Nb Nb Nb Au Au Nb Nb Nb Nb Nb Nb Au Au Nb Nb Nb Nb Nb Nb Au Au Nb Nb Nb Nb Nb Nb Au Au Nb Nb Nb Nb", "substrate_atoms": 72, "positions_from_the_learned_potential_A": [[-2.07, 8.5, 7.53], [-4.13, 7.4, 6.77], [-4.13, 5.96, 9.0], [-2.07, 10.27, 9.19], [-2.06, 8.87, 11.24], [-4.13, 7.49, 11.17], [-4.13, 5.93, 13.27], [-2.06, 10.26, 13.27], [-2.06, 8.89, 15.34], [-4.13, 7.53, 15.34], [-4.13, 5.93, 17.4], [-2.06, 10.26, 17.4], [-2.06, 8.89, 19.47], [-4.13, 7.53, 19.47], [-4.13, 5.93, 21.53], [-2.06, 10.26, 21.53], [-2.06, 8.89, 23.59], [-4.13, 7.53, 23.59], [-4.11, 5.93, 25.65], [-2.1, 10.38, 25.55], [-2.04, 8.86, 27.4], [-4.14, 7.58, 27.66], [-3.79, 6.76, 30.1], [-1.79, 9.7, 29.71], [-6.2, 8.5, 7.53], [-0.0, 1.47, 6.77], [0.0, 0.03, 9.0], [2.06, 4.35, 9.19], [-6.19, 8.87, 11.24], [0.0, 1.56, 11.17], [0.0, 0.0, 13.27], [2.06, 4.33, 13.27], [2.06, 2.96, 15.34], [0.0, 1.6, 15.34], [0.0, 0.0, 17.4], [2.06, 4.33, 17.4], [2.06, 2.96, 19.47], [0.0, 1.6, 19.47], [0.0, 0.0, 21.53], [2.06, 4.33, 21.53], [2.06, 2.96, 23.59], [0.0, 1.6, 23.59], [-0.06, 0.09, 25.8], [2.08, 4.3, 25.67], [1.95, 2.91, 27.7], [-0.05, 1.49, 28.08], [-4.37, 10.4, 30.24], [1.32, 3.73, 30.08], [-2.07, 2.57, 7.53], [-0.0, 7.4, 6.77], [0.0, 5.96, 9.0], [-2.07, 4.35, 9.19], [-2.06, 2.94, 11.24], [0.0, 7.49, 11.17], [-0.0, 5.93, 13.27], [-2.06, 4.33, 13.27], [-2.06, 2.96, 15.34], [0.0, 7.53, 15.34], [-0.0, 5.93, 17.4], [-2.06, 4.33, 17.4], [-2.06, 2.96, 19.47], [0.0, 7.53, 19.47], [-0.0, 5.93, 21.53], [-2.06, 4.33, 21.53], [-2.06, 2.96, 23.59], [0.0, 7.53, 23.59], [0.05, 5.88, 25.61], [-2.03, 4.35, 25.61], [-1.99, 2.99, 27.63], [0.05, 7.58, 27.57], [-0.12, 7.06, 30.09], [-2.16, 4.39, 29.72], [0.66, 4.1, 45.07], [-4.64, 9.92, 45.07], [-6.15, 7.68, 44.38], [2.17, 6.34, 44.38], [-0.4, 2.61, 43.41], [-3.58, 11.41, 43.4], [2.13, 4.05, 42.5], [0.07, 5.53, 42.48], [-1.46, 1.1, 41.62], [-6.66, 7.0, 41.61], [-4.06, 10.71, 40.61], [0.08, 3.31, 40.61], [1.63, 5.55, 39.66], [-5.61, 8.47, 39.66], [0.07, 1.09, 38.76], [-2.0, 2.57, 38.73], [0.58, 4.03, 37.83], [-4.57, 10.0, 37.84], [-6.12, 7.75, 36.86], [2.14, 6.27, 36.86], [-0.46, 2.57, 35.88], [-7.67, 5.53, 35.87], [2.12, 4.04, 35.04], [0.06, 5.51, 34.93], [2.65, 6.97, 34.04], [-6.63, 7.09, 34.07], [-4.13, 10.73, 33.13], [0.14, 3.32, 33.13], [1.54, 5.54, 32.03], [-5.52, 8.46, 32.11], [0.21, 1.35, 30.95], [-1.96, 2.5, 31.54], [-3.47, 7.07, 45.07], [-0.51, 6.95, 45.07], [-2.02, 4.72, 44.38], [-1.96, 9.3, 44.38], [-4.53, 5.58, 43.41], [0.54, 8.45, 43.4], [-1.99, 7.01, 42.5], [-4.06, 8.49, 42.48], [-5.59, 4.07, 41.62], [-2.53, 4.03, 41.61], [0.07, 7.75, 40.61], [-4.05, 6.27, 40.61], [-2.5, 8.52, 39.66], [-1.48, 5.51, 39.66], [-4.06, 4.05, 38.76], [-6.13, 5.53, 38.73], [-3.55, 6.99, 37.83], [-0.44, 7.04, 37.84], [-1.99, 4.79, 36.86], [-1.99, 9.24, 36.86], [-4.59, 5.53, 35.9], [-3.53, 2.57, 35.9], [-2.0, 7.01, 35.05], [-4.04, 8.53, 34.96], [-1.53, 9.95, 34.04], [-2.45, 4.06, 34.04], [0.01, 7.72, 33.22], [-4.0, 6.29, 33.23], [-2.51, 8.48, 32.03], [-1.48, 5.53, 32.02], [-4.08, 4.04, 31.49], [-6.17, 5.65, 31.54]], "relaxed_positions_A": [[-2.07, 8.5, 7.53], [-4.13, 7.4, 6.77], [-4.13, 5.96, 9.0], [-2.07, 10.27, 9.19], [-2.06, 8.87, 11.24], [-4.13, 7.49, 11.17], [-4.13, 5.93, 13.27], [-2.06, 10.26, 13.27], [-2.06, 8.89, 15.34], [-4.13, 7.53, 15.34], [-4.13, 5.93, 17.4], [-2.06, 10.26, 17.4], [-2.06, 8.89, 19.47], [-4.13, 7.53, 19.47], [-4.13, 5.93, 21.53], [-2.06, 10.26, 21.53], [-2.06, 8.89, 23.59], [-4.13, 7.53, 23.59], [-4.09, 5.92, 25.65], [-2.1, 10.38, 25.54], [-2.03, 8.86, 27.4], [-4.1, 7.56, 27.67], [-3.77, 6.77, 30.13], [-1.79, 9.79, 29.69], [-6.2, 8.5, 7.53], [-0.0, 1.47, 6.77], [0.0, 0.03, 9.0], [2.06, 4.35, 9.19], [-6.19, 8.87, 11.24], [0.0, 1.56, 11.17], [0.0, 0.0, 13.27], [2.06, 4.33, 13.27], [2.06, 2.96, 15.34], [0.0, 1.6, 15.34], [0.0, 0.0, 17.4], [2.06, 4.33, 17.4], [2.06, 2.96, 19.47], [0.0, 1.6, 19.47], [0.0, 0.0, 21.53], [2.06, 4.33, 21.53], [2.06, 2.96, 23.59], [0.0, 1.6, 23.59], [-0.05, 0.1, 25.8], [2.1, 4.31, 25.66], [2.0, 2.91, 27.7], [-0.01, 1.5, 28.06], [-4.4, 10.52, 30.32], [1.38, 3.76, 30.04], [-2.07, 2.57, 7.53], [-0.0, 7.4, 6.77], [0.0, 5.96, 9.0], [-2.07, 4.35, 9.19], [-2.06, 2.94, 11.24], [0.0, 7.49, 11.17], [0.0, 5.93, 13.27], [-2.06, 4.33, 13.27], [-2.06, 2.96, 15.34], [0.0, 7.53, 15.34], [0.0, 5.93, 17.4], [-2.06, 4.33, 17.4], [-2.06, 2.96, 19.47], [0.0, 7.53, 19.47], [0.0, 5.93, 21.53], [-2.06, 4.33, 21.53], [-2.06, 2.96, 23.59], [0.0, 7.53, 23.59], [0.05, 5.88, 25.62], [-2.03, 4.34, 25.61], [-1.97, 2.98, 27.63], [0.05, 7.58, 27.59], [-0.18, 7.02, 30.11], [-2.13, 4.35, 29.74], [0.61, 4.12, 45.11], [-4.69, 9.93, 45.11], [-6.2, 7.69, 44.41], [2.12, 6.35, 44.42], [-0.45, 2.62, 43.44], [-3.63, 11.43, 43.44], [2.09, 4.06, 42.54], [0.02, 5.54, 42.52], [-1.51, 1.12, 41.65], [-6.7, 7.01, 41.65], [-4.11, 10.73, 40.65], [0.03, 3.32, 40.65], [1.58, 5.56, 39.7], [-5.66, 8.49, 39.7], [0.02, 1.1, 38.8], [-2.05, 2.58, 38.77], [0.53, 4.04, 37.87], [-4.62, 10.01, 37.87], [-6.17, 7.77, 36.9], [2.09, 6.28, 36.89], [-0.52, 2.58, 35.96], [-7.7, 5.55, 35.98], [2.08, 4.07, 35.07], [0.03, 5.51, 34.96], [2.6, 6.96, 34.08], [-6.63, 7.08, 34.11], [-4.18, 10.76, 33.18], [0.11, 3.28, 33.17], [1.45, 5.53, 32.1], [-5.53, 8.45, 32.12], [0.24, 1.5, 30.92], [-1.99, 2.43, 31.56], [-3.52, 7.08, 45.11], [-0.56, 6.97, 45.11], [-2.07, 4.73, 44.41], [-2.01, 9.32, 44.42], [-4.58, 5.59, 43.44], [0.5, 8.46, 43.44], [-2.04, 7.03, 42.54], [-4.11, 8.51, 42.52], [-5.64, 4.08, 41.65], [-2.58, 4.04, 41.65], [0.02, 7.76, 40.65], [-4.1, 6.29, 40.65], [-2.55, 8.53, 39.7], [-1.53, 5.52, 39.7], [-4.11, 4.06, 38.8], [-6.18, 5.54, 38.77], [-3.59, 7.0, 37.87], [-0.49, 7.05, 37.87], [-2.04, 4.8, 36.9], [-2.04, 9.25, 36.89], [-4.61, 5.53, 35.96], [-3.6, 2.58, 35.94], [-2.03, 7.03, 35.09], [-4.1, 8.53, 34.98], [-1.6, 9.98, 34.05], [-2.47, 4.04, 34.07], [-0.05, 7.76, 33.25], [-4.01, 6.26, 33.26], [-2.55, 8.54, 32.01], [-1.52, 5.5, 32.03], [-4.11, 4.02, 31.51], [-6.22, 5.73, 31.53]], "largest_force_eV_per_A": 0.027}, "notes_on_the_results": {"warnings": ["The Fermi level has reached r²SCAN's own conduction band, whose carriers hold it back, so the barriers are less sure. The edges are read just behind the relaxed atoms.", "The joined cell has rearranged, moving an atom of In in InGaAs₂ by 1.5 Å, and another search could end elsewhere."]}, "run_times": ["structure search with the learned potential PET-MAD and D3 (136 atoms): 385 s on 16 vCPUs (AMD EPYC).", "r²SCAN+rVV10 potentials and edges of a bulk crystal in our DFT code (4 atoms): 6 s on 16 vCPUs (AMD EPYC).", "HSE06 band edges of a bulk crystal in our DFT code (4 atoms): 7 s on 16 vCPUs (AMD EPYC).", "r²SCAN+rVV10 relaxation of a slab in our DFT code, 7 runs (64 to 136 atoms): 81 to 562 s each on 16 vCPUs (AMD EPYC).", "r²SCAN+rVV10 single point of a slab in our DFT code, 3 runs (136 atoms): 294 to 594 s each on 60 vCPUs (AMD EPYC, Intel Xeon).", "r²SCAN+rVV10 single point of a slab in our DFT code, 4 runs (64 to 72 atoms): 156 to 303 s each on 16 vCPUs (AMD EPYC, Intel Xeon)."]}